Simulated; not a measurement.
{"formula": "Ca3B6O11(OH)2", "space_group": "P-1", "property": "Bader charges", "method": {"name": "r²SCAN, with Bader's analysis of the density", "program": "our DFT code", "known_error": "In our tests on over 100 crystals, our DFT code's and VASP's mean charges of an element differed by 0.01 e in the median, and by about 0.3 e at most, in perchlorates, where our DFT code's match a calculation with all the electrons."}, "notes": ["Sites are numbered by element in the order of the structure's list, and are given only where an element's atoms differ by 0.05 e or more.", "A Bader charge is not an oxidation state: in a salt it's usually smaller, and in an alloy it also counts how the atoms share the space.", "Our own script averages the atoms' charges, and gives any maximum of the density on a bond between two like atoms of a non-metal or metalloid to those atoms.", "The remaining notes are on the crystal's structure and ground state.", "The gap in r²SCAN is typically 20 to 30% too narrow, by our tests."], "values": {"mean_charges_e": {"Ca": 1.66, "H": 0.61, "B": 2.43, "O": -1.6}, "charges_of_unlike_sites_e": {"O1": -1.44, "O2": -1.46, "O3": -1.6, "O4": -1.58, "O5": -1.64, "O6": -1.63, "O7": -1.63, "O8": -1.62, "O9": -1.64, "O10": -1.63, "O11": -1.62, "O12": -1.63, "O13": -1.64}, "mean_basin_volumes_Å3": {"Ca": 12.0, "H": 1.5, "B": 1.3, "O": 13.8}}, "structure": {"cell": {"a": 6.469, "b": 6.469, "c": 10.91, "alpha": 94.73, "beta": 91.57, "gamma": 94.19}, "sites": [["Ca", "2i", 0.1179, 0.4192, 0.2346], ["Ca", "2i", 0.2251, 0.8791, 0.9771], ["Ca", "2i", 0.2636, 0.1744, 0.5246], ["H", "2i", 0.1399, 0.7432, 0.4058], ["H", "2i", 0.1677, 0.017, 0.7522], ["B", "2i", 0.1436, 0.9562, 0.2715], ["B", "2i", 0.2644, 0.3179, 0.9484], ["B", "2i", 0.2783, 0.6032, 0.5614], ["B", "2i", 0.3588, 0.5583, 0.7836], ["B", "2i", 0.4531, 0.7579, 0.1987], ["B", "2i", 0.4845, 0.8845, 0.6991], ["O", "2i", 0.0388, 0.9596, 0.7841], ["O", "2i", 0.0726, 0.8702, 0.3883], ["O", "2i", 0.1334, 0.2412, 0.0296], ["O", "2i", 0.2179, 0.5108, 0.4509], ["O", "2i", 0.226, 0.4918, 0.8854], ["O", "2i", 0.2298, 0.5016, 0.6663], ["O", "2i", 0.2322, 0.8023, 0.1866], ["O", "2i", 0.2908, 0.1343, 0.3058], ["O", "2i", 0.3932, 0.795, 0.5758], ["O", "2i", 0.3976, 0.7805, 0.7997], ["O", "2i", 0.4373, 0.1025, 0.7051], ["O", "2i", 0.4415, 0.2096, 0.9214], ["O", "2i", 0.4538, 0.5437, 0.2204]], "relaxed_in": "r²SCAN", "starting_structure": "a guess, made by putting other elements into another crystal's structure, and relaxing or resizing it with learned potentials"}, "ground_state": {"method": "r²SCAN", "program": "our DFT code", "energy_above_hull_meV_per_atom": 0, "magnetic_order": "none"}, "run_times": {"this_property": ["Our DFT code, r²SCAN single point with Bader charges (48 atoms, 90 k-points): 56 s on 16 vCPUs (Intel Xeon)."]}}